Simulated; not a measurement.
{"series": "Thermal ALD from Rh(acac)(cod) and SiH4", "what_changes": "the film or its face", "about": "These values are gathered from the members' own records, and the series may have further members that aren't given here. A pair of members is compared in the methods that have both. The methods disagree on it if two put it in opposite orders, each by more than any stated margin, and it's otherwise too close to tell if one is within that margin. Signs are counted likewise. A percentage is null where the mean size is within the margin. Agreement between methods doesn't show that they're right.", "quantities": [{"quantity": "the lowest temperature at which one dose of the precursor by itself leaves a C atom a nm² in broken ligands, in K", "methods_and_checks": ["Our own mean-field simulations of thermal ALD on one face of the film, every 25 °C from 50 to 650 °C, with rate constants from plane-wave DFT: rev-vdW-DF2's structures and vibrations, and each functional's single points. Doses are 10 Pa of the precursor for 2 s and 100 Pa of each co-reactant for 10 s. optB88-vdW is close kin to rev-vdW-DF2, and RPBE has no dispersion, which can give a molecule a false barrier to landing. The model has only the film's own surface and buries free carbon only where a quantity says so, so it can miss the decomposition that ends a real window. It assumes that by-products never return, so that an uphill cycle can run, that a dose of Si or B limits itself, and that just one layer of a compound film can react in a cycle, and mixes freely. It also assumes that H and a co-reactant's own species don't crowd the precursor's, though in DFT's layers they do. Many windows rest on that, so a note gives rev-vdW-DF2's value with shared crowding where it differs. Each cycle has its own list of steps, whose choice can change a carbon-bearing precursor's growth hundreds of times, and decide whether there is any. A full layer can jam, since a step's products need their whole size in it, which can give a false lack of growth. Growth can be very sensitive to those sizes: making one residue 7% smaller cut one cycle's a hundredfold, and giving fragments that differ only in H their own sizes, in place of one, moved some onsets by over 200 K, in several functionals alike. Growth counts as the film's where it's near its composition, the precursor doesn't go on depositing with its residues, and no one foreign solid stays favoured, with over one atom a nm² of its foreign elements on the face, through all the doses (in unlimited growth, the precursor's) of the last cycle, or of most of the last ones where they swing. One usually is after some dose, so a real film may be impure. Growth doesn't count as self-limited where a longer dose of the precursor, or of a co-reactant with Al or Zn, was found to raise the deposit steeply, to several layers. All four functionals put every checked deposition from a halide, a carbonyl or RuO4 too far uphill, by about half of its enthalpy's mean size, so a lack of growth, or etching, may be false even where they agree. This model missed our pass mark against published processes (70% of each outcome right, and temperatures within 50 K, better than guessing their median and 75% in order). So did an earlier version, whose cases guided its changes. It ran at its own doses, on flat faces, and is fitted to no case, but wasn't built blind to any. Growth counted, self-limited or not, at any temperature that the paper tried, unless one foreign solid stayed favoured. The figures are rev-vdW-DF2's. Its new cases are too few for a pass. Of 6 processes that grew the metal, it grew it in 3, but all of those are just old cases with one more dose. In 6 that grew an oxide or a nitride, it grew no metal, but nothing else either. For 7 precursors, its temperatures of decomposition were a mean 219 K from the published ones (42% of the absolute temperature; +162 K with its sign), or 120 K (23%; +40 K) if their carbon can become graphite, against 85 K for guessing their median. Many of the published ones are only upper bounds, and one is disputed. On the old cases, which are no test of the changes, it grew the metal in 19 of the 24 that did (RPBE in 4, and rev-vdW-DF2 in 2 if every adsorbate crowds every other), and wrongly in 3 of the 11 that didn't. It was off by 78 K (16%; +58 K) in 18 lowest reported temperatures of growth, against 47 K for guessing, and by 267 K (50%; +255 K) in 8 of decomposition, or 126 K (24%; +37 K) with graphite, against 86 K. Temperatures outside 50 to 650 °C count as those ends, and without graphite 9 of the 15 precursors didn't decompose below 650 °C. Most of the processes that grew the metal burn the ligands of Ru, Rh or Ir, and none confirms the model's growth from a chloride, or of a silicide or an aluminide. The model also missed our pass mark on published processes for Co, Cu, Ni, Pt, W and four nitrides, with no silicide or aluminide among them. They were listed beforehand, but the model was then changed after runs on closely related cycles, and a few weren't calculated. In rev-vdW-DF2 it grew the metal in 13 of 15 that did (7 if every adsorbate crowds every other, and 4 in RPBE), though two of those were only a Cu precursor's own decomposition. The count stayed at 13 until more of nitrogen's steps were added, which made it 14, but that came after these results had been seen, so the gain is no test. It grew the metal in just 2 of 12 more that had been set aside as poorer tests. It grew a conducting nitride in 2 of 10 that did, and only from 450 °C. Of 28 that gave an oxide, another nitride or nothing, it wrongly grew the conductor in 11 (4 with that crowding), and nothing in 14. With O₂ or O₃ as the only co-reactant, all 12 processes of Co, Cu, Ni and W really gave oxides, but it gave the metal in 7. It was off by a mean 122 K (23% of the absolute temperature; +89 K with its sign) in 11 lowest reported temperatures of growth, most of all on the nitrides, against 79 K for guessing their median. In 11 temperatures of decomposition, many only bounds and none on Cu or Ni, it was off by 264 K (51%; +264 K), or 135 K (26%; +84 K) with graphite, against 66 K. Those figures count as 650 °C the 2 that didn't grow below that, and the 7 that didn't decompose (1 with graphite)."], "members": [{"member": "Rh(100)", "note": "None up to 923 K in RPBE. Perhaps lower in rev-vdW-DF2, r²SCAN+rVV10 and optB88-vdW. The precursor's carbon has no sink in the model's main runs, so any that stays shuts the face, and limits the growth by assumption. A lack of deposition by the precursor alone, or a window's upper end, is therefore no sign that it's stable. In the other limit, if its carbon can also become graphite with no barrier, which may be too easy, the precursor alone first goes on depositing at 275 °C in rev-vdW-DF2. Only bare C atoms and chains become graphite, so any other fragments can jam the face, and delay that by over 100 K. Near or below the simulated amounts of C*, DFT's layers rebuild the face or react, so their saturation is unsure, and a real face may go on reacting.", "rev-vdW-DF2": 323.0, "r²SCAN+rVV10": 323.0, "optB88-vdW": 323.0}, {"member": "Rh(111)", "note": "None up to 923 K in RPBE. Perhaps lower in rev-vdW-DF2, r²SCAN+rVV10 and optB88-vdW. The precursor's carbon has no sink in the model's main runs, so any that stays shuts the face, and limits the growth by assumption. A lack of deposition by the precursor alone, or a window's upper end, is therefore no sign that it's stable. In the other limit, if its carbon can also become graphite with no barrier, which may be too easy, the precursor alone first goes on depositing at 375 °C in rev-vdW-DF2. Only bare C atoms and chains become graphite, so any other fragments can jam the face, and delay that by over 100 K.", "rev-vdW-DF2": 323.0, "r²SCAN+rVV10": 323.0, "optB88-vdW": 323.0}, {"member": "Rh(211)", "note": "Perhaps lower in rev-vdW-DF2, r²SCAN+rVV10, optB88-vdW and RPBE. In the model all sites are alike, and each fragment and top has the best place that was found, so on this face every site can act as the step's edge, and the terraces have no paths of their own. As the precursor lands, a ligand already lets go of much of its hold on the metal, so its binding includes that, and its first barriers aren't those of the whole molecule. Whether a search finds such a form is partly chance, and can make similar precursors' binding differ by over 2 eV. The precursor's carbon has no sink in the model's main runs, so any that stays shuts the face, and limits the growth by assumption. A lack of deposition by the precursor alone, or a window's upper end, is therefore no sign that it's stable. In the other limit, if its carbon can also become graphite with no barrier, which may be too easy, the precursor alone first goes on depositing at 275 °C in rev-vdW-DF2. Only bare C atoms and chains become graphite, so any other fragments can jam the face, and delay that by over 100 K. Near or below the simulated amounts of C*, DFT's layers rebuild the face or react, so their saturation is unsure, and a real face may go on reacting.", "rev-vdW-DF2": 323.0, "r²SCAN+rVV10": 323.0, "optB88-vdW": 323.0, "RPBE": 323.0}], "agreement": {"margin": 25.0, "all methods but RPBE": {"on_each_member's_sign": {"agree": 3, "disagree": 0}, "on_each_pair's_order": {"agree": 0, "disagree": 0, "too_close_to_tell": 3}}, "all methods": {"on_each_member's_sign": {"agree": 3, "disagree": 0}, "on_each_pair's_order": {"agree": 0, "disagree": 0, "too_close_to_tell": 3}}, "r²SCAN+rVV10 against rev-vdW-DF2": {"on_each_member's_sign": {"agree": 3, "disagree": 0}, "on_each_pair's_order": {"agree": 0, "disagree": 0, "too_close_to_tell": 3}, "mean_difference": 0.0, "mean_absolute_difference_as_percent_of_the_mean_size": 0.0, "mean_absolute_difference_in_changes_between_members_as_percent_of_their_mean_size": null}, "optB88-vdW against rev-vdW-DF2": {"on_each_member's_sign": {"agree": 3, "disagree": 0}, "on_each_pair's_order": {"agree": 0, "disagree": 0, "too_close_to_tell": 3}, "mean_difference": 0.0, "mean_absolute_difference_as_percent_of_the_mean_size": 0.0, "mean_absolute_difference_in_changes_between_members_as_percent_of_their_mean_size": null}}}, {"quantity": "the lowest temperature at which the precursor by itself goes on depositing if its carbon can also become graphite with no barrier, in K", "methods_and_checks": ["Our own mean-field simulations of thermal ALD on one face of the film, every 25 °C from 50 to 650 °C, with rate constants from plane-wave DFT: rev-vdW-DF2's structures and vibrations, and each functional's single points. Doses are 10 Pa of the precursor for 2 s and 100 Pa of each co-reactant for 10 s. optB88-vdW is close kin to rev-vdW-DF2, and RPBE has no dispersion, which can give a molecule a false barrier to landing. The model has only the film's own surface and buries free carbon only where a quantity says so, so it can miss the decomposition that ends a real window. It assumes that by-products never return, so that an uphill cycle can run, that a dose of Si or B limits itself, and that just one layer of a compound film can react in a cycle, and mixes freely. It also assumes that H and a co-reactant's own species don't crowd the precursor's, though in DFT's layers they do. Many windows rest on that, so a note gives rev-vdW-DF2's value with shared crowding where it differs. Each cycle has its own list of steps, whose choice can change a carbon-bearing precursor's growth hundreds of times, and decide whether there is any. A full layer can jam, since a step's products need their whole size in it, which can give a false lack of growth. Growth can be very sensitive to those sizes: making one residue 7% smaller cut one cycle's a hundredfold, and giving fragments that differ only in H their own sizes, in place of one, moved some onsets by over 200 K, in several functionals alike. Growth counts as the film's where it's near its composition, the precursor doesn't go on depositing with its residues, and no one foreign solid stays favoured, with over one atom a nm² of its foreign elements on the face, through all the doses (in unlimited growth, the precursor's) of the last cycle, or of most of the last ones where they swing. One usually is after some dose, so a real film may be impure. Growth doesn't count as self-limited where a longer dose of the precursor, or of a co-reactant with Al or Zn, was found to raise the deposit steeply, to several layers. All four functionals put every checked deposition from a halide, a carbonyl or RuO4 too far uphill, by about half of its enthalpy's mean size, so a lack of growth, or etching, may be false even where they agree. This model missed our pass mark against published processes (70% of each outcome right, and temperatures within 50 K, better than guessing their median and 75% in order). So did an earlier version, whose cases guided its changes. It ran at its own doses, on flat faces, and is fitted to no case, but wasn't built blind to any. Growth counted, self-limited or not, at any temperature that the paper tried, unless one foreign solid stayed favoured. The figures are rev-vdW-DF2's. Its new cases are too few for a pass. Of 6 processes that grew the metal, it grew it in 3, but all of those are just old cases with one more dose. In 6 that grew an oxide or a nitride, it grew no metal, but nothing else either. For 7 precursors, its temperatures of decomposition were a mean 219 K from the published ones (42% of the absolute temperature; +162 K with its sign), or 120 K (23%; +40 K) if their carbon can become graphite, against 85 K for guessing their median. Many of the published ones are only upper bounds, and one is disputed. On the old cases, which are no test of the changes, it grew the metal in 19 of the 24 that did (RPBE in 4, and rev-vdW-DF2 in 2 if every adsorbate crowds every other), and wrongly in 3 of the 11 that didn't. It was off by 78 K (16%; +58 K) in 18 lowest reported temperatures of growth, against 47 K for guessing, and by 267 K (50%; +255 K) in 8 of decomposition, or 126 K (24%; +37 K) with graphite, against 86 K. Temperatures outside 50 to 650 °C count as those ends, and without graphite 9 of the 15 precursors didn't decompose below 650 °C. Most of the processes that grew the metal burn the ligands of Ru, Rh or Ir, and none confirms the model's growth from a chloride, or of a silicide or an aluminide. The model also missed our pass mark on published processes for Co, Cu, Ni, Pt, W and four nitrides, with no silicide or aluminide among them. They were listed beforehand, but the model was then changed after runs on closely related cycles, and a few weren't calculated. In rev-vdW-DF2 it grew the metal in 13 of 15 that did (7 if every adsorbate crowds every other, and 4 in RPBE), though two of those were only a Cu precursor's own decomposition. The count stayed at 13 until more of nitrogen's steps were added, which made it 14, but that came after these results had been seen, so the gain is no test. It grew the metal in just 2 of 12 more that had been set aside as poorer tests. It grew a conducting nitride in 2 of 10 that did, and only from 450 °C. Of 28 that gave an oxide, another nitride or nothing, it wrongly grew the conductor in 11 (4 with that crowding), and nothing in 14. With O₂ or O₃ as the only co-reactant, all 12 processes of Co, Cu, Ni and W really gave oxides, but it gave the metal in 7. It was off by a mean 122 K (23% of the absolute temperature; +89 K with its sign) in 11 lowest reported temperatures of growth, most of all on the nitrides, against 79 K for guessing their median. In 11 temperatures of decomposition, many only bounds and none on Cu or Ni, it was off by 264 K (51%; +264 K), or 135 K (26%; +84 K) with graphite, against 66 K. Those figures count as 650 °C the 2 that didn't grow below that, and the 7 that didn't decompose (1 with graphite)."], "members": [{"member": "Rh(100)", "note": "No temperature can be given in RPBE. The precursor's carbon has no sink in the model's main runs, so any that stays shuts the face, and limits the growth by assumption. A lack of deposition by the precursor alone, or a window's upper end, is therefore no sign that it's stable. In the other limit, if its carbon can also become graphite with no barrier, which may be too easy, the precursor alone first goes on depositing at 275 °C in rev-vdW-DF2. Only bare C atoms and chains become graphite, so any other fragments can jam the face, and delay that by over 100 K. Near or below the simulated amounts of C*, DFT's layers rebuild the face or react, so their saturation is unsure, and a real face may go on reacting.", "rev-vdW-DF2": 548.0, "r²SCAN+rVV10": 598.0, "optB88-vdW": 548.0}, {"member": "Rh(111)", "note": "No temperature can be given in RPBE. The precursor's carbon has no sink in the model's main runs, so any that stays shuts the face, and limits the growth by assumption. A lack of deposition by the precursor alone, or a window's upper end, is therefore no sign that it's stable. In the other limit, if its carbon can also become graphite with no barrier, which may be too easy, the precursor alone first goes on depositing at 375 °C in rev-vdW-DF2. Only bare C atoms and chains become graphite, so any other fragments can jam the face, and delay that by over 100 K.", "rev-vdW-DF2": 648.0, "r²SCAN+rVV10": 673.0, "optB88-vdW": 723.0}, {"member": "Rh(211)", "note": "No temperature can be given in RPBE. In the model all sites are alike, and each fragment and top has the best place that was found, so on this face every site can act as the step's edge, and the terraces have no paths of their own. As the precursor lands, a ligand already lets go of much of its hold on the metal, so its binding includes that, and its first barriers aren't those of the whole molecule. Whether a search finds such a form is partly chance, and can make similar precursors' binding differ by over 2 eV. The precursor's carbon has no sink in the model's main runs, so any that stays shuts the face, and limits the growth by assumption. A lack of deposition by the precursor alone, or a window's upper end, is therefore no sign that it's stable. In the other limit, if its carbon can also become graphite with no barrier, which may be too easy, the precursor alone first goes on depositing at 275 °C in rev-vdW-DF2. Only bare C atoms and chains become graphite, so any other fragments can jam the face, and delay that by over 100 K. Near or below the simulated amounts of C*, DFT's layers rebuild the face or react, so their saturation is unsure, and a real face may go on reacting.", "rev-vdW-DF2": 548.0, "r²SCAN+rVV10": 623.0, "optB88-vdW": 523.0}], "agreement": {"margin": 25.0, "all methods": {"on_each_member's_sign": {"agree": 3, "disagree": 0}, "on_each_pair's_order": {"agree": 2, "disagree": 0, "too_close_to_tell": 1}}, "r²SCAN+rVV10 against rev-vdW-DF2": {"on_each_member's_sign": {"agree": 3, "disagree": 0}, "on_each_pair's_order": {"agree": 2, "disagree": 0, "too_close_to_tell": 1}, "mean_difference": 50.0, "mean_absolute_difference_as_percent_of_the_mean_size": 8.6, "mean_absolute_difference_in_changes_between_members_as_percent_of_their_mean_size": 50.0}, "optB88-vdW against rev-vdW-DF2": {"on_each_member's_sign": {"agree": 3, "disagree": 0}, "on_each_pair's_order": {"agree": 2, "disagree": 0, "too_close_to_tell": 1}, "mean_difference": 16.7, "mean_absolute_difference_as_percent_of_the_mean_size": 5.7, "mean_absolute_difference_in_changes_between_members_as_percent_of_their_mean_size": 100.0}}}, {"quantity": "the width of the film's window of self-limited growth up to 400 °C, in K (25 for each temperature in it)", "methods_and_checks": ["Our own mean-field simulations of thermal ALD on one face of the film, every 25 °C from 50 to 650 °C, with rate constants from plane-wave DFT: rev-vdW-DF2's structures and vibrations, and each functional's single points. Doses are 10 Pa of the precursor for 2 s and 100 Pa of each co-reactant for 10 s. optB88-vdW is close kin to rev-vdW-DF2, and RPBE has no dispersion, which can give a molecule a false barrier to landing. The model has only the film's own surface and buries free carbon only where a quantity says so, so it can miss the decomposition that ends a real window. It assumes that by-products never return, so that an uphill cycle can run, that a dose of Si or B limits itself, and that just one layer of a compound film can react in a cycle, and mixes freely. It also assumes that H and a co-reactant's own species don't crowd the precursor's, though in DFT's layers they do. Many windows rest on that, so a note gives rev-vdW-DF2's value with shared crowding where it differs. Each cycle has its own list of steps, whose choice can change a carbon-bearing precursor's growth hundreds of times, and decide whether there is any. A full layer can jam, since a step's products need their whole size in it, which can give a false lack of growth. Growth can be very sensitive to those sizes: making one residue 7% smaller cut one cycle's a hundredfold, and giving fragments that differ only in H their own sizes, in place of one, moved some onsets by over 200 K, in several functionals alike. Growth counts as the film's where it's near its composition, the precursor doesn't go on depositing with its residues, and no one foreign solid stays favoured, with over one atom a nm² of its foreign elements on the face, through all the doses (in unlimited growth, the precursor's) of the last cycle, or of most of the last ones where they swing. One usually is after some dose, so a real film may be impure. Growth doesn't count as self-limited where a longer dose of the precursor, or of a co-reactant with Al or Zn, was found to raise the deposit steeply, to several layers. All four functionals put every checked deposition from a halide, a carbonyl or RuO4 too far uphill, by about half of its enthalpy's mean size, so a lack of growth, or etching, may be false even where they agree. This model missed our pass mark against published processes (70% of each outcome right, and temperatures within 50 K, better than guessing their median and 75% in order). So did an earlier version, whose cases guided its changes. It ran at its own doses, on flat faces, and is fitted to no case, but wasn't built blind to any. Growth counted, self-limited or not, at any temperature that the paper tried, unless one foreign solid stayed favoured. The figures are rev-vdW-DF2's. Its new cases are too few for a pass. Of 6 processes that grew the metal, it grew it in 3, but all of those are just old cases with one more dose. In 6 that grew an oxide or a nitride, it grew no metal, but nothing else either. For 7 precursors, its temperatures of decomposition were a mean 219 K from the published ones (42% of the absolute temperature; +162 K with its sign), or 120 K (23%; +40 K) if their carbon can become graphite, against 85 K for guessing their median. Many of the published ones are only upper bounds, and one is disputed. On the old cases, which are no test of the changes, it grew the metal in 19 of the 24 that did (RPBE in 4, and rev-vdW-DF2 in 2 if every adsorbate crowds every other), and wrongly in 3 of the 11 that didn't. It was off by 78 K (16%; +58 K) in 18 lowest reported temperatures of growth, against 47 K for guessing, and by 267 K (50%; +255 K) in 8 of decomposition, or 126 K (24%; +37 K) with graphite, against 86 K. Temperatures outside 50 to 650 °C count as those ends, and without graphite 9 of the 15 precursors didn't decompose below 650 °C. Most of the processes that grew the metal burn the ligands of Ru, Rh or Ir, and none confirms the model's growth from a chloride, or of a silicide or an aluminide. The model also missed our pass mark on published processes for Co, Cu, Ni, Pt, W and four nitrides, with no silicide or aluminide among them. They were listed beforehand, but the model was then changed after runs on closely related cycles, and a few weren't calculated. In rev-vdW-DF2 it grew the metal in 13 of 15 that did (7 if every adsorbate crowds every other, and 4 in RPBE), though two of those were only a Cu precursor's own decomposition. The count stayed at 13 until more of nitrogen's steps were added, which made it 14, but that came after these results had been seen, so the gain is no test. It grew the metal in just 2 of 12 more that had been set aside as poorer tests. It grew a conducting nitride in 2 of 10 that did, and only from 450 °C. Of 28 that gave an oxide, another nitride or nothing, it wrongly grew the conductor in 11 (4 with that crowding), and nothing in 14. With O₂ or O₃ as the only co-reactant, all 12 processes of Co, Cu, Ni and W really gave oxides, but it gave the metal in 7. It was off by a mean 122 K (23% of the absolute temperature; +89 K with its sign) in 11 lowest reported temperatures of growth, most of all on the nitrides, against 79 K for guessing their median. In 11 temperatures of decomposition, many only bounds and none on Cu or Ni, it was off by 264 K (51%; +264 K), or 135 K (26%; +84 K) with graphite, against 66 K. Those figures count as 650 °C the 2 that didn't grow below that, and the 7 that didn't decompose (1 with graphite)."], "members": [{"member": "Rh(100)", "note": "The precursor's carbon has no sink in the model's main runs, so any that stays shuts the face, and limits the growth by assumption. A lack of deposition by the precursor alone, or a window's upper end, is therefore no sign that it's stable. In the other limit, if its carbon can also become graphite with no barrier, which may be too easy, the precursor alone first goes on depositing at 275 °C in rev-vdW-DF2. Only bare C atoms and chains become graphite, so any other fragments can jam the face, and delay that by over 100 K. Near or below the simulated amounts of C*, DFT's layers rebuild the face or react, so their saturation is unsure, and a real face may go on reacting.", "rev-vdW-DF2": 0.0, "r²SCAN+rVV10": 0.0, "optB88-vdW": 0.0, "RPBE": 0.0}, {"member": "Rh(111)", "note": "The precursor's carbon has no sink in the model's main runs, so any that stays shuts the face, and limits the growth by assumption. A lack of deposition by the precursor alone, or a window's upper end, is therefore no sign that it's stable. In the other limit, if its carbon can also become graphite with no barrier, which may be too easy, the precursor alone first goes on depositing at 375 °C in rev-vdW-DF2. Only bare C atoms and chains become graphite, so any other fragments can jam the face, and delay that by over 100 K.", "rev-vdW-DF2": 0.0, "r²SCAN+rVV10": 0.0, "optB88-vdW": 0.0, "RPBE": 0.0}, {"member": "Rh(211)", "note": "In the model all sites are alike, and each fragment and top has the best place that was found, so on this face every site can act as the step's edge, and the terraces have no paths of their own. As the precursor lands, a ligand already lets go of much of its hold on the metal, so its binding includes that, and its first barriers aren't those of the whole molecule. Whether a search finds such a form is partly chance, and can make similar precursors' binding differ by over 2 eV. The precursor's carbon has no sink in the model's main runs, so any that stays shuts the face, and limits the growth by assumption. A lack of deposition by the precursor alone, or a window's upper end, is therefore no sign that it's stable. In the other limit, if its carbon can also become graphite with no barrier, which may be too easy, the precursor alone first goes on depositing at 275 °C in rev-vdW-DF2. Only bare C atoms and chains become graphite, so any other fragments can jam the face, and delay that by over 100 K. Near or below the simulated amounts of C* and Si*, DFT's layers rebuild the face or react, so their saturation is unsure, and a real face may go on reacting.", "rev-vdW-DF2": 0.0, "r²SCAN+rVV10": 0.0, "optB88-vdW": 0.0, "RPBE": 0.0}], "agreement": {"margin": 25.0, "all methods but RPBE": {"on_each_member's_sign": {"agree": 0, "disagree": 0, "too_close_to_tell": 3}, "on_each_pair's_order": {"agree": 0, "disagree": 0, "too_close_to_tell": 3}}, "all methods": {"on_each_member's_sign": {"agree": 0, "disagree": 0, "too_close_to_tell": 3}, "on_each_pair's_order": {"agree": 0, "disagree": 0, "too_close_to_tell": 3}}, "r²SCAN+rVV10 against rev-vdW-DF2": {"on_each_member's_sign": {"agree": 0, "disagree": 0, "too_close_to_tell": 3}, "on_each_pair's_order": {"agree": 0, "disagree": 0, "too_close_to_tell": 3}, "mean_difference": 0.0, "mean_absolute_difference_as_percent_of_the_mean_size": null, "mean_absolute_difference_in_changes_between_members_as_percent_of_their_mean_size": null}, "optB88-vdW against rev-vdW-DF2": {"on_each_member's_sign": {"agree": 0, "disagree": 0, "too_close_to_tell": 3}, "on_each_pair's_order": {"agree": 0, "disagree": 0, "too_close_to_tell": 3}, "mean_difference": 0.0, "mean_absolute_difference_as_percent_of_the_mean_size": null, "mean_absolute_difference_in_changes_between_members_as_percent_of_their_mean_size": null}, "RPBE against rev-vdW-DF2": {"on_each_member's_sign": {"agree": 0, "disagree": 0, "too_close_to_tell": 3}, "on_each_pair's_order": {"agree": 0, "disagree": 0, "too_close_to_tell": 3}, "mean_difference": 0.0, "mean_absolute_difference_as_percent_of_the_mean_size": null, "mean_absolute_difference_in_changes_between_members_as_percent_of_their_mean_size": null}}}]}